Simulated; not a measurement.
{"title": "V dissolved in Ta₂AlC", "series": ["Guests in Ta₂AlC, between the sites", "Guests in Ta₂AlC, on the Al site", "Guests in Ta₂AlC, on the Ta site", "V in conducting carbides, between the sites", "V in conducting carbides, on a metal's site"], "method": "Plane-wave PAW DFT in our DFT code, in a neutral periodic cell of the ideal crystal, of fixed size, at 0 K, with no zero-point energy or spin–orbit coupling. The learned potential PET-OMat-S 1.0 proposed starting structures, and gives none of the values. r²SCAN relaxed them with quicker settings: a 2×2×2 k-mesh, a smearing of 0.2 eV, coarser grids, larger cores for a host's late metals, and plane waves that fade out around 390 eV. r²SCAN's energies are single points at those structures, on a 6×6×5 mesh (interpolated from a coarser one) with that cutoff at 390 eV and a search for lower electronic and magnetic states, and are extrapolated from a smearing of 0.1 eV to none. PBEsol, RPBE and optB86b-vdW gave single points on the coarse mesh, with spin only where r²SCAN has moments and with those structures stretched to each one's own lattice, and take r²SCAN's correction for the mesh. Tantalum has 13 valence electrons.", "definitions": "A solution energy is that of putting one guest atom in the crystal, and is positive where that costs energy. The guest comes from body-centred cubic V. A removed host atom joins its own pure element (body-centred cubic Ta; face-centred cubic Al; diamond), so energies for different sites aren't for one equilibrium. A relaxation volume is by how much the defect would swell the crystal at a fixed shape (which the bulk modulus also assumes), from the cell's pressure. The strain energy is roughly what that swelling would take off the solution energy, and hasn't been taken off.", "known_errors": "These solution energies haven't been checked against measurements. In tests, a final mesh 1.6 times as dense moved 9 solution energies by 0.03 eV on average (0.9% of their size, and 0.06 eV at most). Cells of twice the size moved 15 solution energies by 0.05 eV on average (1.4% of their size, and 0.19 eV at most). VASP in our DFT code's place moved 9 solution energies by 0.01 eV on average (0.3% of their size, and 0.03 eV at most).", "host": {"name": "Ta₂AlC", "structure": "layered MAX phase", "space_group": "P6_3/mmc (194)", "r²SCAN lattice constants, Å": [3.076, 3.076, 13.93], "r²SCAN bulk modulus, GPa": 205, "supercell": "128 sites, at least 12.3 Å from their images", "formation energy, eV per atom": {"r²SCAN": -0.62, "PBEsol": -0.58, "RPBE": -0.56, "optB86b-vdW": -0.57}}, "sites": {"on the Ta site": {"solution energy, eV": {"against pure Ta": {"r²SCAN": 0.19, "PBEsol": 0.2, "RPBE": 0.17, "optB86b-vdW": 0.19}}, "agreement": "r²SCAN, PBEsol, RPBE and optB86b-vdW put it from 0.17 to 0.20 eV, a spread of 16% of r²SCAN's value.", "in r²SCAN": {"guest's nearest atoms' distances, Å": {"C": [2.07, 2.09, 2.09]}, "guest's moment, μB": 0.0, "relaxation volume, Å³": -4.1, "those distances in the perfect crystal, Å": {"C": [2.18, 2.18, 2.18]}, "guest's distance from the site, Å": 0.09, "largest move of a host atom, Å": 0.08, "strain energy of the fixed cell, eV": 0.01, "atoms around the guest (x y z from it, Å)": "C 0.00 -1.74 -1.14; C -1.51 0.88 -1.14; C 1.51 0.88 -1.14; Al -1.48 -0.84 2.29; Al 1.48 -0.84 2.29; Al 0.00 1.72 2.29; Ta -1.53 -0.87 -2.41; Ta 1.53 -0.87 -2.41; Ta 0.00 1.79 -2.41; Ta -1.53 -2.65 0.09; Ta 1.53 -2.65 0.09; Ta -3.06 0.00 0.10; Ta 3.06 0.00 0.10; Ta 1.53 2.65 0.09; Ta -1.53 2.65 0.09"}}, "on the Al site": {"solution energy, eV": {"against pure Al": {"r²SCAN": 0.98, "PBEsol": 1.16, "RPBE": 0.96, "optB86b-vdW": 1.11}}, "agreement": "r²SCAN, PBEsol, RPBE and optB86b-vdW put it from 0.96 to 1.16 eV, a spread of 20% of r²SCAN's value.", "in r²SCAN": {"guest's nearest atoms' distances, Å": {"Ta": [2.86, 2.86, 2.86, 2.86, 2.86, 2.86], "Al": [3.01, 3.01, 3.01, 3.02, 3.02, 3.02]}, "guest's moment, μB": 1.3, "relaxation volume, Å³": 1.3, "guest's moment in the other methods, μB": {"PBEsol": 0.0, "RPBE": 0.0, "optB86b-vdW": 0.0}, "those distances in the perfect crystal, Å": {"Ta": [2.85, 2.85, 2.85, 2.85, 2.85, 2.85], "Al": [3.08, 3.08, 3.08, 3.08, 3.08, 3.08]}, "guest's distance from the site, Å": 0.01, "largest move of a host atom, Å": 0.06, "strain energy of the fixed cell, eV": 0.0, "atoms around the guest (x y z from it, Å)": "Ta -1.53 0.88 -2.24; Ta 0.00 -1.76 -2.25; Ta 1.53 0.88 -2.24; Ta -1.53 0.88 2.25; Ta 1.53 0.88 2.25; Ta 0.00 -1.77 2.25; Al 1.50 -2.61 0.00; Al -1.50 -2.61 0.00; Al -3.01 0.02 0.00; Al 3.02 0.02 0.00; Al -1.52 2.62 0.00; Al 1.52 2.62 0.00"}}, "added, as an interstitial": {"solution energy, eV": {"r²SCAN": 2.42, "PBEsol": 2.57, "RPBE": 2.45, "optB86b-vdW": 2.46}, "agreement": "r²SCAN, PBEsol, RPBE and optB86b-vdW put it from 2.42 to 2.57 eV, a spread of 6% of r²SCAN's value.", "in r²SCAN": {"form": "The guest lies off the sites, 0.92 Å from the nearest. Empty or shared site: Al (0.9 Å from the guest). An atom of Al lies off the sites, 2.31 Å from the guest.", "guest's nearest atoms' distances, Å": {"Al": [2.31, 2.43, 2.62, 2.88], "Ta": [2.64, 2.65, 2.78, 2.78]}, "guest's moment, μB": 0.0, "relaxation volume, Å³": 12.0, "atoms around the guest (x y z from it, Å)": "Al 1.49 -1.77 0.00; Al -1.57 1.86 0.00; Al 1.84 1.87 0.00; Ta -1.38 0.01 2.26; Ta -1.38 0.01 -2.26; Ta 1.73 -0.01 2.19; Ta 1.73 -0.01 -2.19; Al -2.75 -0.87 0.00; Ta 0.18 2.61 -2.18; Ta 0.18 2.61 2.18; Ta 0.19 -2.70 2.20; Ta 0.19 -2.70 -2.20", "strain energy of the fixed cell, eV": 0.05}}}, "run_times": ["r²SCAN relaxation of the perfect supercell, in our DFT code (128 atoms): 80 s on 16 vCPUs (AMD EPYC).", "r²SCAN single points at the full cutoff, on the fine mesh with a search for lower electronic states, and on the coarse mesh, in our DFT code (128 atoms): 468 s on 32 vCPUs (AMD EPYC).", "single points in PBEsol, RPBE, optB86b-vdW, in our DFT code (128 atoms): 204 s on 8 vCPUs (AMD EPYC).", "relaxations of a reference crystal or molecule in each functional, in our DFT code, 10 runs (1 to 8 atoms): 4 to 43 s each on 8 vCPUs (AMD EPYC, Intel Xeon).", "a search for single sites' forms with the learned potential PET-OMat-S 1.0, which only proposes structures, 2 runs (128 atoms): 58 to 71 s each on 4 vCPUs (AMD EPYC).", "r²SCAN relaxations of one site, in our DFT code, 2 runs (128 atoms): 406 to 411 s each on 8 vCPUs (AMD EPYC 9755).", "r²SCAN single points at the full cutoff, on the fine mesh with a search for lower electronic states, and on the coarse mesh, in our DFT code, 6 runs (128 to 129 atoms): 32 to 57 s each on one H100.", "single points in PBEsol, RPBE, optB86b-vdW, in our DFT code, 3 runs (128 to 129 atoms): 16 to 77 s each on one H100.", "a search for forms and paths with the learned potential PET-OMat-S 1.0, which only proposes structures, 2 runs (129 atoms): 2,166 to 2,265 s each on 8 vCPUs (AMD EPYC, Intel Xeon).", "a stretch of the search for the lowest path, which is many r²SCAN relaxations and elastic bands, in our DFT code (129 atoms): 2,118 s on one H100."]}